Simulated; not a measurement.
{"material": "amorphous As₃₉Ge₁₃S₄₈", "family": "chalcogenide glasses", "design": {"Ge": 13, "As": 39, "Sb": 0, "Si": 0, "Ga": 0, "chalcogens": {"S": 100}}, "nominal_atomic_percent": {"As": 39, "Ge": 13, "S": 48.0}, "method": "One small cell of this glass, which a learned potential quenched from the melt. r²SCAN-D3 in the DFT code relaxed the atoms without spin, in a cell whose volume the potential had set, and HSE06 was run on the result. A gap lies between a cell's highest filled and lowest empty levels at Γ. The gap without tail states leaves about four orbitals per hundred atoms out of each band. The formation energy is from the elements' crystals, with no correction. The quench is many orders of magnitude faster than any real melt's, and the glass has no hydrogen or pores, so a deposited film may be denser or lighter. This composition may crystallise or unmix when it is really melted. In tests r²SCAN-D3 lowered the potential's resting cells by 20 to 75 meV/atom, so the potential's structures are approximate.", "check_against_measurements": "None of these values has been checked against measurements.", "atoms_in_the_cell": {"As": 30, "Ge": 10, "S": 37}, "shows_crystalline_order": false, "formation_energy_ev_per_atom": -0.101, "r2scan_gap_ev": 1.09, "r2scan_gap_without_tail_states_ev": 1.912, "hse06_gap_ev": 1.568, "hse06_gap_without_tail_states_ev": 2.437, "relaxation": {"converged": true, "steps": 15, "energy_change_ev": -1.866, "largest_force_left_ev_per_angstrom": 0.03}, "structure_from_the_learned_potential": {"cubic_cell_side_angstrom": 12.878, "positions_angstrom": {"As": [[11.647, 10.232, 3.199], [0.163, 8.652, 1.807], [12.774, 9.085, 5.096], [2.57, 4.439, 6.782], [5.645, 1.16, 11.443], [3.034, 6.115, 3.299], [9.407, 6.282, 11.927], [6.138, 7.347, 3.295], [9.552, 9.246, 7.098], [3.437, 12.058, 2.518], [8.526, 12.438, 10.715], [5.446, 0.624, 5.03], [10.631, 7.733, 5.377], [9.895, 9.639, 0.311], [4.667, 6.543, 5.146], [1.631, 6.759, 6.786], [5.528, 4.28, 4.458], [11.844, 6.48, 2.181], [9.578, 4.515, 0.815], [2.077, 11.08, 8.714], [5.537, 10.967, 5.109], [2.844, 6.976, 8.992], [0.373, 3.837, 7.816], [8.841, 2.677, 12.216], [10.151, 0.874, 0.604], [0.986, 4.226, 10.27], [1.94, 0.729, 8.375], [9.339, 10.078, 10.793], [6.571, 2.721, 0.318], [5.83, 0.059, 2.617]], "Ge": [[7.528, 3.873, 8.799], [11.805, 3.927, 0.068], [12.818, 12.582, 5.443], [7.363, 5.339, 10.822], [2.957, 11.797, 12.068], [10.995, 2.272, 4.092], [0.123, 11.651, 10.12], [7.661, 7.086, 8.106], [12.422, 5.02, 4.276], [7.5, 1.094, 7.774]], "S": [[10.991, 0.911, 5.874], [12.219, 1.769, 0.434], [3.746, 4.916, 8.653], [9.462, 1.387, 2.692], [6.8, 12.231, 12.205], [0.719, 11.755, 12.264], [0.173, 2.878, 3.51], [4.377, 7.213, 1.863], [11.656, 4.175, 10.721], [9.194, 2.362, 8.521], [0.126, 12.166, 3.25], [3.764, 3.967, 3.062], [7.031, 5.27, 3.082], [3.714, 10.532, 0.864], [3.606, 1.032, 12.433], [8.434, 7.841, 0.337], [11.316, 10.245, 9.697], [9.685, 8.312, 3.506], [12.665, 0.764, 9.125], [3.794, 10.98, 10.167], [3.49, 10.552, 4.216], [0.446, 5.33, 0.895], [1.201, 6.49, 10.447], [6.368, 7.154, 9.894], [11.871, 8.619, 12.729], [5.81, 2.469, 8.285], [9.754, 7.546, 8.652], [12.437, 10.703, 6.636], [10.268, 4.261, 4.766], [12.501, 5.944, 7.439], [1.818, 0.739, 6.093], [5.781, 4.606, 12.243], [7.624, 0.892, 5.544], [7.556, 5.193, 6.967], [6.778, 10.976, 3.193], [7.386, 11.986, 8.772], [7.368, 8.756, 6.678]]}}, "structure_relaxed_by_dft": {"cubic_cell_side_angstrom": 12.878, "positions_angstrom": {"As": [[11.287, 10.246, 3.281], [12.847, 8.835, 1.945], [12.55, 9.083, 5.092], [2.839, 4.062, 6.873], [5.854, 1.073, 11.536], [3.016, 5.177, 3.313], [9.271, 6.402, 11.937], [5.64, 7.28, 3.363], [9.483, 9.308, 7.24], [3.461, 12.26, 2.474], [8.652, 12.529, 10.863], [5.411, 0.423, 5.31], [10.404, 7.784, 5.469], [9.678, 9.645, 0.392], [4.701, 5.69, 5.071], [2.197, 6.328, 6.109], [6.066, 3.883, 3.942], [11.681, 6.639, 2.261], [9.544, 4.661, 0.828], [2.14, 10.833, 8.725], [5.367, 10.783, 5.094], [2.904, 7.069, 8.459], [0.38, 3.805, 7.586], [8.944, 2.807, 12.185], [10.285, 1.119, 0.642], [0.891, 4.618, 9.931], [2.205, 0.456, 8.249], [9.398, 10.168, 10.831], [6.712, 2.66, 0.384], [5.829, 0.133, 2.868]], "Ge": [[7.445, 3.918, 8.8], [11.797, 4.23, 12.87], [12.867, 12.535, 5.374], [7.249, 5.344, 10.9], [3.126, 11.782, 12.099], [10.946, 2.336, 4.29], [0.305, 11.642, 10.194], [7.606, 7.17, 8.245], [11.943, 5.167, 4.428], [7.562, 1.117, 7.851]], "S": [[11.017, 0.807, 5.909], [12.293, 2.056, 0.309], [3.813, 4.998, 8.709], [9.494, 1.67, 2.709], [7.011, 12.158, 12.415], [0.901, 11.653, 12.328], [0.053, 3.206, 3.765], [3.777, 6.928, 2.092], [11.627, 4.576, 10.634], [9.172, 2.495, 8.534], [0.13, 12.069, 3.253], [4.258, 3.356, 2.666], [7.095, 5.604, 2.88], [4.013, 10.683, 0.919], [3.733, 1.048, 12.368], [8.162, 7.927, 0.313], [11.38, 10.365, 9.78], [9.464, 8.35, 3.58], [0.177, 0.81, 9.239], [3.825, 10.801, 10.228], [3.328, 10.75, 4.155], [0.416, 5.564, 1.0], [1.001, 6.872, 9.642], [6.257, 7.17, 10.003], [11.656, 8.65, 12.877], [5.809, 2.441, 8.326], [9.748, 7.568, 8.743], [12.599, 10.726, 6.663], [10.017, 4.215, 5.062], [12.767, 5.824, 6.628], [1.839, 0.755, 6.047], [5.767, 4.532, 12.34], [7.655, 0.609, 5.697], [7.433, 5.317, 7.057], [6.701, 10.968, 3.277], [7.576, 12.045, 8.927], [7.264, 8.847, 6.875]]}}, "run_times": ["a learned potential's quench at 0.5 K/ps in LAMMPS, 4 melts to a run, 4 runs (400 atoms): 6,453 to 6,578 s each on 4 vCPUs (AMD EPYC).", "a learned potential's quench of 6 small cells in LAMMPS (82 atoms): 279 s on 4 vCPUs (AMD EPYC).", "r²SCAN-D3 relaxation, 6 runs (77 to 83 atoms): 130 to 197 s each on 16 vCPUs (AMD EPYC, Intel Xeon).", "r²SCAN-D3 single point, 6 runs (77 to 83 atoms): 6 to 21 s each on 16 vCPUs (AMD EPYC, Intel Xeon).", "HSE06 single point, 6 runs (77 to 83 atoms): 21 to 73 s each on 16 vCPUs (AMD EPYC, Intel Xeon)."]}